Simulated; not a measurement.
{"series": "Substitutional Sc at the 1/2⟨111⟩ 71° mixed dislocation in bcc elements", "what_changes": "the host", "about": "These values are gathered from the members' own records, and the series may have further members that aren't given here. A pair of members is compared in the methods that have both. The methods disagree on it if two put it in opposite orders, each by more than any stated margin, and it's otherwise too close to tell if one is within that margin. Signs are counted likewise. A percentage is null where the mean size is within the margin. Agreement between methods doesn't show that they're right.", "quantities": [{"quantity": "the binding energy at the best place found, in eV (positive for attraction)", "methods_and_checks": ["Plane-wave PAW DFT, on periodic arrays of dislocations 1 to 4 nm apart. PBEsol relaxed the structures, or RPBE those of Fe, Co and Ni, and the other methods are single points. This kind of calculation narrowly missed its check against measurements. r²SCAN gave 9 of 13 bindings within a factor of 1.5 (median error 18%), while H in Al, N in Fe, O in Ta and Ag in Al were 36 to 70% too weak. Differences between like cases had 13 of 16 signs right, but a median error of 53%, where 50% was allowed. That covers only the hosts Al, Fe, Ni, Cu, Ag, Ta and W."], "members": [{"member": "Nb", "PBEsol": 0.51, "r²SCAN": 0.5, "RPBE": 0.51}, {"member": "Mo", "PBEsol": 0.61, "r²SCAN": 0.73, "RPBE": 0.68}, {"member": "Ta", "PBEsol": 0.59, "r²SCAN": 0.58, "RPBE": 0.57}, {"member": "W", "PBEsol": 0.71, "r²SCAN": 0.83, "RPBE": 0.76}], "agreement": {"margin": 0.03, "all methods": {"on_each_member's_sign": {"agree": 4, "disagree": 0}, "on_each_pair's_order": {"agree": 5, "disagree": 0, "too_close_to_tell": 1}}, "r²SCAN against PBEsol": {"on_each_member's_sign": {"agree": 4, "disagree": 0}, "on_each_pair's_order": {"agree": 5, "disagree": 0, "too_close_to_tell": 1}, "mean_difference": 0.055, "mean_absolute_difference_as_percent_of_the_mean_size": 10.7, "mean_absolute_difference_in_changes_between_members_as_percent_of_their_mean_size": 83.9}, "RPBE against PBEsol": {"on_each_member's_sign": {"agree": 4, "disagree": 0}, "on_each_pair's_order": {"agree": 5, "disagree": 0, "too_close_to_tell": 1}, "mean_difference": 0.025, "mean_absolute_difference_as_percent_of_the_mean_size": 5.8, "mean_absolute_difference_in_changes_between_members_as_percent_of_their_mean_size": 51.6}}}]}